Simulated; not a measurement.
{"formula": "Ac2O2Se", "space_group": "P-3m1", "property": "orbital make-up of the electronic states", "method": {"name": "r²SCAN, with Löwdin's projections of the states", "program": "our DFT code", "known_error": "In our tests on 61 crystals, our DFT code and VASP agreed within 0.05 eV on a centre and 1 point on a share nine times in ten, but another choice of orbitals often changes a share by 10 to 60% of itself, and typically moves a centre by 0.1 eV, or by 0.3 for an early metal's d and 0.7 for a metal's p."}, "notes": ["Our DFT code projects the states on free atoms' orbitals, made orthogonal by Löwdin's method, and our own script averages over energy, so counts and shares are approximate.", "A shell's centre is the mean energy of the middle 80% of its filled states, over all its element's atoms, and its marks are the means around their 10% and 90% points. Its count includes its share of the bonds, so a formally empty shell has one too.", "What a shell has below the lowest energy that is counted, as in the 2s bands of N, O and F, is left out, so its count can be short.", "Energies are from the valence-band top, and states are counted down to −12 eV. A shell may have gaps between its marks, so its centre is a mean and needn't be a level. Weight in a distant band can pull a mark far out, and the centre too.", "The shares of the highest filled and the lowest empty state are means over any states that are degenerate with them. Those within 0.3 eV can differ, since a flatter band nearby can outweigh that state.", "The d shell of Ac is wide enough to take in part of the neighbours' states, so its weight in the filled states can be too high.", "The f shell of Ac is empty in the free atom, so its count is mixed in from other states, and its weight in the filled states depends much on the projection.", "r²SCAN puts the empty f levels of Ac too low, so their share of the lowest empty states can be too high.", "These states are calculated without spin–orbit coupling, which would split Se 4p.", "The remaining notes are on the crystal's structure and ground state.", "The gap in r²SCAN is typically 20 to 30% too narrow, by our tests.", "With spin–orbit coupling a gap in r²SCAN is usually too narrow, so it needn't be nearer the real one than the gap without."], "caution": "Some of these results are doubtful; see the notes after them.", "structure": {"cell": {"a": 4.244, "c": 7.423}, "sites": [["Ac", "2d", "1/3", "2/3", 0.2869], ["O", "2d", "1/3", "2/3", 0.6232], ["Se", "1a", 0, 0, 0]], "relaxed_in": "r²SCAN", "starting_structure": "a guess, made by putting other elements into another crystal's structure, and relaxing or resizing it with learned potentials"}, "values": {"filled_shells": {"Ac 6d": {"electrons_per_atom": 1.3, "centre_eV": -2.17, "lower_mark_eV": -4.8, "upper_mark_eV": -0.8}, "Ac 5f": {"electrons_per_atom": 0.4, "centre_eV": -1.63, "lower_mark_eV": -4.9, "upper_mark_eV": -0.5}, "O 2p": {"electrons_per_atom": 4.7, "centre_eV": -2.07, "lower_mark_eV": -2.8, "upper_mark_eV": -1.0}, "Se 4p": {"electrons_per_atom": 4.5, "centre_eV": -0.94, "lower_mark_eV": -2.3, "upper_mark_eV": -0.3}}, "shares_within_0.3_eV_of_the_valence_band_top_percent": {"Se 4p": 75, "O 2p": 9, "Ac 5f": 7, "Ac 6d": 7, "the rest": 2}, "shares_within_0.3_eV_of_the_conduction_band_bottom_percent": {"Ac 5f": 24, "Ac 6d": 23, "O 2p": 3, "Se 4p": 1, "the rest": 49}, "shares_of_the_highest_filled_state_percent": {"Se 4p": 78, "Ac 5f": 9, "O 2p": 8, "Ac 6d": 3, "the rest": 2}, "shares_of_the_lowest_empty_state_percent": {"Ac 5f": 23, "Ac 6d": 18, "O 2p": 1, "the rest": 57}}, "ground_state": {"method": "r²SCAN", "program": "our DFT code", "energy_above_hull_meV_per_atom": 8, "magnetic_order": "none"}, "notes_on_the_results": {"notes": ["The rest of the states lies in shells that aren't named, such as most elements' outer s, or in no orbital, as between the atoms. At the conduction-band bottom it is so large that the named shells are a poor description. Most metals' empty p shells aren't projected on, so their neighbours' counts and shares take in part of that weight.", "The remaining notes are on the crystal's structure and ground state.", "The crystal lies 8 meV per atom above another structure of this formula, one from our own calculations in space group I4/mmm."]}, "run_times": {"this_property": ["Our DFT code, r²SCAN single point with density of states (5 atoms, 196 k-points, 1,800-point k-mesh for the density of states): 27 s on 4 vCPUs (Intel Xeon)."]}}